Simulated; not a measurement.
{"material": "R-3m Sr₂NBr(0001) on P3₁21 BiPO₄(0001)", "family": "junctions of semiconductors and insulators", "design": {"substrate": "BiPO4", "film": "Sr2NBr", "fit": 1}, "method": "One abrupt interface between two stoichiometric slabs in vacuum, at 0 K, with the film strained to the substrate. Indices are on the axes of each space group's standard setting. Each crystal was relaxed beforehand in r²SCAN+rVV10 in VASP. The learned potential PET-MAD ranked its faces and endings, and with D3 chose the arrangement, and but for magnetic metals and some other magnets set the film's thinning and inner displacements and each slab's far face, which DFT holds as they are. r²SCAN+rVV10 in our DFT code (PAW, 480 eV, dipole correction) relaxed up to 6 Å on each side of the interface, and the same atoms of each slab alone, for up to three pairs of endings. The values are those of the pair with the highest work of separation less the cost of its two cuts, which is the potential's less what the bare slabs gain in DFT. Band edges are those of the unstrained bulk crystals in HSE06, plus any spin–orbit shift, lined up by the atoms' potentials in each slab's middle, and followed to the interface along any field there. The spin–orbit shifts of BiPO₄ are HSE06's own, on that build. They're how far the whole zone's edges move, against the mean potential, when the coupling is turned on. The spin–orbit shifts of Sr₂NBr are from r²SCAN in VASP.", "check_against_measurements": {"summary": "The valence offsets were compared with published measurements on 103 pairs, whatever face was measured, and the conduction offsets on 40, many of them derived from measured gaps. They were 0.91 and 0.93 eV off (root mean square). Half of the valence offsets were within 0.38 eV, but 19 missed by over 1 eV, and the worst by 3.9 eV. Sorted afterwards, those with a face that is said to be made neutral by a partly filled plane, or with a warning of a field, did no better than predicting no change, and those with a gap of over 6 eV were about 1.2 eV off. The work and the dipole are unchecked. About a fifth of the library was added after this comparison: most of its magnets, ordered alloys and semimetals, every crystal of over 24 atoms, and those with Pr, Nd or a noble gas.", "properties": {"valence offset": {"bar": "missed, with a mean error in a change of 0.92 eV, against a bar of 0.35 and 1.76 for predicting no change", "least_change_taken_as_resolved": "0.95 eV"}, "conduction offset": {"bar": "missed, with a mean error in a change of 0.70 eV, against a bar of 0.35 and 1.42 for predicting no change", "least_change_taken_as_resolved": "0.95 eV"}}}, "known_limit": "Our DFT code often warns that a k-mesh, which is shifted off Γ, lacks the crystal's symmetry. For 107 bulk crystals with that warning, the HSE06 gaps were within 0.1 eV of VASP's. Its effect on the slabs is untested.", "warnings": ["Nothing tests how far the two crystals would react in time, or whether this interface could be grown. Other faces, endings or oxygen contents can give very different values."], "caution": "Some of these results are doubtful; see the notes after them.", "substrate": {"formula": "BiPO4", "space_group": "P3_121", "lattice_lengths_A": [6.953, 6.953, 6.444], "face": "(0001)", "cells_in_the_ending": 2, "outer_planes_before_relaxing": "BiO₄, P₂ at 1.1 Å, Bi₂O₆ at 2.1 Å, O₂ at 2.4 Å", "on_the_relaxed_bare_face": "each element's outermost atom lies at a depth of 0.0 Å for O, 0.2 Å for Bi and 0.9 Å for P", "hse06_gap_eV": 4.91, "r2scan_rvv10_gap_without_spin_orbit_coupling_eV": 4.89, "spin_orbit_coupling_included": true, "bare_ionisation_energy_eV": 8.11, "bare_electron_affinity_eV": 3.2}, "film": {"formula": "Sr2NBr", "space_group": "R-3m", "lattice_lengths_A": [3.923, 3.923, 21.849], "face": "(0001)", "cells_in_the_ending": 2, "outer_planes_before_relaxing": "Br, Sr₂ at 2.3 Å", "on_the_relaxed_bare_face": "each element's outermost atom lies at a depth of 0.0 Å for Br, 2.0 Å for Sr and 3.4 Å for N", "note": "The lattice lengths are the unstrained crystal's, and the bare levels the strained film's.", "hse06_gap_eV": 2.88, "r2scan_rvv10_gap_without_spin_orbit_coupling_eV": 2.2, "spin_orbit_coupling_included": true, "bare_ionisation_energy_eV": 5.74, "bare_electron_affinity_eV": 2.86}, "fit": "6 cells of Sr₂NBr(0001) on 2 of BiPO₄(0001), with [1-100] along [1-210], in 83.7 Å² and 180 atoms; the film is strained by +2.3% and +2.3% in the plane and −1.4% along its normal", "values": {"valence_offset_eV": 3.18, "conduction_offset_eV": 1.15, "work_of_separation_J_per_m2": 0.82, "shortest_distance_across_A": 2.65, "interface_dipole_eV": 0.82, "alignment": "staggered (type II), with the lower conduction edge in BiPO₄ and the higher valence edge in Sr₂NBr"}, "standard_errors": {}, "definitions": {"valence_offset_eV": "The film's valence edge less the substrate's.", "conduction_offset_eV": "The film's conduction edge less the substrate's.", "work_of_separation_J_per_m2": "The energy to part the interface into two relaxed slabs, with the film still strained.", "shortest_distance_across_A": "The shortest distance between an atom of the substrate and one of the film.", "interface_dipole_eV": "How far joining raises the film's levels against the substrate's, from where a common vacuum level puts them."}, "search": ["the learned potential PET-MAD, with D3's dispersion, relaxed 32 placings, and has a work of separation of 0.96 J/m² for this one", "BiPO₄(0001) is made neutral by a partly filled outer plane, and ends, before relaxing and in 2 cells of its face, in BiO₄, P₂ at 1.1 Å, Bi₂O₆ at 2.1 Å, O₂ at 2.4 Å", "Sr₂NBr(0001) is made neutral by a partly filled outer plane, and ends, before relaxing and in 2 cells of its face, in Br, Sr₂ at 2.3 Å"], "other_endings": [], "bonding": "shortest distance across 2.65 Å (Sr–O, the film's atom first); contacts within 1.17 times their covalent radii and 0.7 Å of both atoms' shortest: Sr–O 6.0 per nm² at 2.65–2.83 Å, Br–Bi 3.6 per nm² at 2.81–3.07 Å, Sr–Bi 1.2 per nm² at 3.46 Å", "structure": {"cell_A": [[3.476, 6.021, 0.0], [-10.429, 6.021, 0.0], [0.0, 0.0, 53.76]], "symbols": "Bi O O O O P P O O O O Bi Bi O O O O P P O O O O Bi Bi O O O O P P O O O O Bi Bi O O O O P P O O O O Bi Bi O O O O P P O O O O Bi Bi O O O O P P O O O O Bi Bi O O O O P P O O O O Bi Bi O O O O P P O O O O Bi Bi O O O O P P O O O O Bi Br Sr Sr N N Sr Sr Br Br Sr Sr N N Sr Sr Br Br Sr Sr N N Sr Sr Br Br Sr Sr N N Sr Sr Br Br Sr Sr N N Sr Sr Br Br Sr Sr N N Sr Sr Br Br Sr Sr N N Sr Sr Br Br Sr Sr N N Sr Sr Br Br Sr Sr N N Sr Sr Br", "substrate_atoms": 108, "positions_from_the_learned_potential_A": [[1.59, 2.76, 6.76], [-0.49, 3.24, 6.58], [-4.48, 10.32, 6.81], [-3.02, 3.4, 6.57], [-6.99, 9.99, 6.77], [-1.83, 3.4, 7.43], [-5.7, 9.85, 7.62], [-1.62, 4.7, 8.31], [-5.65, 10.85, 8.85], [-1.83, 2.28, 8.54], [-5.62, 8.47, 8.29], [-0.02, 6.12, 8.61], [-7.05, 5.59, 8.5], [1.3, 3.93, 8.64], [-5.78, 3.88, 8.72], [-1.61, 7.52, 8.76], [-8.64, 7.62, 8.63], [1.5, 2.76, 9.65], [-1.98, 8.72, 9.62], [0.31, 2.48, 10.53], [-3.16, 8.36, 10.54], [-4.31, 3.04, 10.61], [-7.77, 9.04, 10.6], [-1.86, 3.18, 10.62], [-5.29, 9.07, 10.66], [-0.39, 5.38, 10.66], [-7.43, 5.24, 10.74], [1.34, 7.03, 10.94], [-5.66, 6.91, 10.86], [0.47, 6.07, 11.76], [-6.53, 6.01, 11.74], [1.29, 5.07, 12.59], [-5.66, 5.07, 12.59], [-0.44, 6.77, 12.78], [-7.4, 6.77, 12.78], [1.67, 2.89, 12.82], [-1.81, 8.91, 12.82], [-0.87, 3.0, 12.87], [-4.34, 9.02, 12.87], [-3.2, 3.65, 13.06], [-6.68, 9.67, 13.06], [-1.95, 3.38, 13.9], [-5.43, 9.4, 13.9], [-1.56, 4.6, 14.74], [-5.04, 10.62, 14.74], [-2.17, 2.25, 14.93], [-5.64, 8.27, 14.93], [0.14, 6.02, 14.97], [-6.81, 6.02, 14.97], [1.31, 3.77, 15.02], [-5.64, 3.77, 15.02], [-1.56, 7.44, 15.2], [-8.52, 7.44, 15.2], [1.53, 2.65, 16.05], [-1.95, 8.67, 16.05], [0.27, 2.37, 16.89], [-3.2, 8.39, 16.89], [-4.34, 3.02, 17.07], [-7.82, 9.04, 17.07], [-1.81, 3.14, 17.12], [-5.29, 9.16, 17.12], [-0.44, 5.27, 17.17], [-7.4, 5.27, 17.17], [1.29, 6.97, 17.35], [-5.66, 6.97, 17.35], [0.42, 6.02, 18.19], [-6.53, 6.02, 18.19], [1.29, 5.07, 19.04], [-5.66, 5.07, 19.04], [-0.44, 6.77, 19.22], [-7.4, 6.77, 19.22], [1.67, 2.89, 19.27], [-1.81, 8.91, 19.27], [-0.87, 3.0, 19.31], [-4.34, 9.02, 19.31], [-3.2, 3.65, 19.5], [-6.68, 9.67, 19.5], [-1.96, 3.34, 20.34], [-5.42, 9.43, 20.33], [-1.56, 4.54, 21.26], [-5.05, 10.68, 21.16], [-2.24, 2.21, 21.37], [-5.65, 8.35, 21.43], [0.1, 6.0, 21.4], [-6.8, 6.08, 21.33], [1.31, 3.88, 21.46], [-5.64, 3.82, 21.39], [-1.69, 7.44, 21.7], [-8.43, 7.57, 21.45], [1.53, 2.68, 22.39], [-1.98, 8.74, 22.42], [0.23, 2.19, 23.0], [-3.21, 8.66, 23.37], [-4.33, 3.1, 23.42], [-7.85, 9.02, 23.44], [-1.65, 3.07, 23.51], [-5.71, 9.44, 23.45], [-0.43, 5.21, 23.98], [-7.28, 5.83, 23.74], [1.08, 7.12, 24.22], [-5.61, 7.62, 24.53], [0.03, 6.28, 25.0], [-6.34, 6.28, 24.87], [0.57, 5.77, 26.34], [-5.15, 5.26, 24.97], [-1.22, 7.14, 25.44], [-6.98, 6.32, 26.29], [-2.05, 9.15, 25.23], [0.4, 2.14, 47.19], [1.5, 4.03, 45.04], [-1.91, 2.15, 45.15], [-0.78, 4.11, 43.73], [2.67, 6.08, 43.79], [0.38, 6.12, 42.48], [0.36, 2.07, 42.45], [-1.94, 2.08, 40.18], [1.53, 4.09, 40.18], [-0.79, 4.09, 37.91], [2.69, 6.1, 37.91], [0.37, 2.08, 36.59], [0.37, 6.1, 36.59], [1.53, 4.09, 35.28], [-1.94, 2.08, 35.28], [2.69, 6.1, 33.0], [-0.79, 4.09, 33.0], [0.39, 2.07, 30.68], [0.41, 6.08, 30.8], [-8.86, 6.1, 29.47], [1.54, 4.12, 29.51], [-7.73, 8.11, 27.94], [2.57, 6.17, 28.02], [0.27, 2.15, 26.05], [-3.07, 4.15, 47.19], [-1.98, 6.04, 45.04], [-5.38, 4.16, 45.15], [-4.26, 6.11, 43.73], [-0.8, 8.08, 43.79], [-3.09, 8.12, 42.48], [-3.11, 4.07, 42.45], [-5.42, 4.09, 40.18], [-1.94, 6.1, 40.18], [-4.26, 6.1, 37.91], [-0.79, 8.1, 37.91], [-3.1, 4.09, 36.59], [-3.1, 8.1, 36.59], [-1.94, 6.1, 35.28], [-5.42, 4.09, 35.28], [-0.79, 8.1, 33.0], [-4.26, 6.1, 33.0], [-3.09, 4.11, 30.6], [-3.15, 8.11, 30.55], [-1.98, 2.04, 29.52], [-1.96, 6.11, 29.41], [-0.61, 4.17, 28.09], [-0.65, 7.9, 28.14], [-2.91, 3.9, 26.19], [-6.55, 6.15, 47.19], [-5.45, 8.05, 45.04], [-8.86, 6.17, 45.15], [-7.74, 8.12, 43.73], [-4.28, 10.09, 43.79], [-6.57, 10.13, 42.48], [-6.59, 6.08, 42.45], [-8.9, 6.1, 40.18], [-5.42, 8.1, 40.18], [-7.74, 8.1, 37.91], [-4.26, 10.11, 37.91], [-6.58, 6.1, 36.59], [-6.58, 10.11, 36.59], [-5.42, 8.1, 35.28], [-8.9, 6.1, 35.28], [-4.26, 10.11, 33.0], [-7.74, 8.1, 33.0], [-6.57, 6.17, 30.67], [-6.59, 10.12, 30.64], [-5.42, 4.09, 29.18], [-5.42, 8.08, 29.35], [-4.37, 6.08, 27.92], [-4.3, 10.39, 28.03], [-6.57, 10.31, 26.05]], "relaxed_positions_A": [[1.59, 2.76, 6.76], [-0.49, 3.24, 6.58], [-4.48, 10.32, 6.81], [-3.02, 3.4, 6.57], [-6.99, 9.99, 6.77], [-1.83, 3.4, 7.43], [-5.7, 9.85, 7.62], [-1.62, 4.7, 8.31], [-5.65, 10.85, 8.85], [-1.83, 2.28, 8.54], [-5.62, 8.47, 8.29], [-0.02, 6.12, 8.61], [-7.05, 5.59, 8.5], [1.3, 3.93, 8.64], [-5.78, 3.88, 8.72], [-1.61, 7.52, 8.76], [-8.64, 7.62, 8.63], [1.5, 2.76, 9.65], [-1.98, 8.72, 9.62], [0.31, 2.48, 10.53], [-3.16, 8.36, 10.54], [-4.31, 3.04, 10.61], [-7.77, 9.04, 10.6], [-1.86, 3.18, 10.62], [-5.29, 9.07, 10.66], [-0.39, 5.38, 10.66], [-7.43, 5.24, 10.74], [1.34, 7.03, 10.94], [-5.66, 6.91, 10.86], [0.47, 6.07, 11.76], [-6.53, 6.01, 11.74], [1.29, 5.07, 12.59], [-5.66, 5.07, 12.59], [-0.44, 6.77, 12.78], [-7.4, 6.77, 12.78], [1.67, 2.89, 12.82], [-1.81, 8.91, 12.82], [-0.87, 3.0, 12.87], [-4.34, 9.02, 12.87], [-3.2, 3.65, 13.06], [-6.68, 9.67, 13.06], [-1.95, 3.38, 13.9], [-5.43, 9.4, 13.9], [-1.56, 4.6, 14.74], [-5.04, 10.62, 14.74], [-2.17, 2.25, 14.93], [-5.64, 8.27, 14.93], [0.14, 6.02, 14.97], [-6.81, 6.02, 14.97], [1.31, 3.77, 15.02], [-5.64, 3.77, 15.02], [-1.56, 7.44, 15.2], [-8.52, 7.44, 15.2], [1.53, 2.65, 16.05], [-1.95, 8.67, 16.05], [0.27, 2.37, 16.89], [-3.2, 8.39, 16.89], [-4.34, 3.02, 17.07], [-7.82, 9.04, 17.07], [-1.81, 3.14, 17.12], [-5.29, 9.16, 17.12], [-0.44, 5.27, 17.17], [-7.4, 5.27, 17.17], [1.29, 6.97, 17.35], [-5.66, 6.97, 17.35], [0.42, 6.02, 18.19], [-6.53, 6.02, 18.19], [1.29, 5.07, 19.04], [-5.66, 5.07, 19.04], [-0.44, 6.77, 19.22], [-7.4, 6.77, 19.22], [1.67, 2.89, 19.27], [-1.81, 8.91, 19.27], [-0.87, 3.0, 19.31], [-4.34, 9.02, 19.31], [-3.2, 3.65, 19.5], [-6.68, 9.67, 19.5], [-1.96, 3.34, 20.35], [-5.42, 9.42, 20.34], [-1.57, 4.54, 21.24], [-5.05, 10.69, 21.15], [-2.22, 2.21, 21.38], [-5.64, 8.33, 21.42], [0.03, 6.0, 21.52], [-6.83, 6.08, 21.41], [1.27, 3.87, 21.43], [-5.64, 3.77, 21.38], [-1.78, 7.37, 21.63], [-8.41, 7.59, 21.4], [1.52, 2.67, 22.37], [-2.0, 8.67, 22.41], [0.23, 2.14, 22.97], [-3.23, 8.64, 23.36], [-4.3, 2.93, 23.38], [-7.87, 9.08, 23.42], [-1.63, 3.01, 23.6], [-5.73, 9.44, 23.49], [-0.5, 5.3, 23.9], [-7.52, 6.09, 23.68], [1.15, 7.05, 24.15], [-5.64, 7.6, 24.55], [0.07, 6.28, 24.98], [-6.37, 6.24, 24.71], [0.63, 5.66, 26.25], [-5.31, 5.18, 24.31], [-1.06, 7.23, 25.5], [-6.77, 6.03, 26.18], [-2.01, 9.24, 25.22], [0.44, 2.16, 47.15], [1.54, 4.05, 45.0], [-1.86, 2.17, 45.1], [-0.74, 4.13, 43.69], [2.72, 6.1, 43.75], [0.43, 6.14, 42.44], [0.41, 2.09, 42.41], [-1.9, 2.1, 40.14], [1.57, 4.11, 40.14], [-0.74, 4.11, 37.86], [2.73, 6.12, 37.86], [0.42, 2.1, 36.55], [0.42, 6.12, 36.55], [1.57, 4.11, 35.23], [-1.9, 2.1, 35.23], [2.73, 6.12, 32.96], [-0.74, 4.11, 32.96], [0.43, 2.08, 30.67], [0.44, 6.1, 30.79], [-8.8, 6.12, 29.41], [1.57, 4.12, 29.44], [-7.7, 8.05, 27.94], [2.58, 6.15, 28.02], [0.23, 2.17, 25.98], [-3.03, 4.17, 47.15], [-1.93, 6.06, 45.0], [-5.34, 4.18, 45.1], [-4.22, 6.13, 43.69], [-0.76, 8.1, 43.75], [-3.05, 8.14, 42.44], [-3.07, 4.09, 42.41], [-5.38, 4.11, 40.14], [-1.9, 6.12, 40.14], [-4.22, 6.12, 37.86], [-0.74, 8.12, 37.86], [-3.06, 4.11, 36.55], [-3.06, 8.12, 36.55], [-1.9, 6.12, 35.23], [-5.38, 4.11, 35.23], [-0.74, 8.12, 32.96], [-4.22, 6.12, 32.96], [-3.03, 4.11, 30.65], [-3.07, 8.14, 30.63], [-1.93, 2.05, 29.45], [-1.92, 6.14, 29.4], [-0.6, 4.19, 28.08], [-0.63, 7.98, 28.14], [-2.96, 4.19, 26.1], [-6.51, 6.17, 47.15], [-5.41, 8.07, 45.0], [-8.82, 6.19, 45.1], [-7.69, 8.14, 43.69], [-4.24, 10.11, 43.75], [-6.53, 10.15, 42.44], [-6.55, 6.1, 42.41], [-8.85, 6.12, 40.14], [-5.38, 8.12, 40.14], [-7.7, 8.12, 37.86], [-4.22, 10.13, 37.86], [-6.54, 6.12, 36.55], [-6.54, 10.13, 36.55], [-5.38, 8.12, 35.23], [-8.85, 6.12, 35.23], [-4.22, 10.13, 32.96], [-7.7, 8.12, 32.96], [-6.55, 6.17, 30.71], [-6.57, 10.13, 30.64], [-5.37, 4.11, 29.25], [-5.39, 8.11, 29.34], [-4.3, 6.14, 28.06], [-4.24, 10.3, 28.08], [-6.49, 10.31, 26.06]], "largest_force_eV_per_A": 0.058}, "notes_on_the_results": {"warnings": ["BiPO₄'s bare levels, and so the dipole, are those of its partly filled plane, and may be far from a real surface's. So may the line-up, where the crystals hardly bond.", "Sr₂NBr's bare levels, and so the dipole, are those of its partly filled plane, and may be far from a real surface's. So may the line-up, where the crystals hardly bond.", "The joined cell has rearranged, moving an atom of O in BiPO₄ by 1.2 Å and an atom of Br in Sr₂NBr by 3.9 Å, and another search could end elsewhere.", "Alone, the slab of BiPO₄ has rearranged, moving an atom of O by 1.4 Å. Its bare levels are that slab's, and the work is measured against it.", "Alone, the slab of Sr₂NBr has rearranged, moving an atom of Br by 3.9 Å, much as in the joined cell. Its bare levels are that slab's, and the work is measured against it.", "The comparison with measurements had no search of the whole zone, and took every spin–orbit shift from r²SCAN, so it doesn't test how the edges of BiPO₄ are found here."]}, "run_times": ["structure search with the learned potential PET-MAD and D3 (180 atoms): 955 s on 16 vCPUs (AMD EPYC).", "r²SCAN+rVV10 potentials and edges of a bulk crystal in our DFT code, 2 runs (4 to 18 atoms): 6 to 7 s each on 16 vCPUs (AMD EPYC, Intel Xeon).", "HSE06 band edges of a bulk crystal in our DFT code, 2 runs (4 to 18 atoms): 7 to 23 s each on 16 vCPUs (AMD EPYC).", "r²SCAN+rVV10 relaxation of a slab in our DFT code, 3 runs (72 to 180 atoms): 66 to 1,017 s each on 16 vCPUs (Intel Xeon).", "r²SCAN+rVV10 single point of a slab in our DFT code, 3 runs (72 to 180 atoms): 40 to 285 s each on 16 vCPUs (AMD EPYC, Intel Xeon).", "HSE06 band edges of BiPO₄, at listed points and over the zone, in our DFT code (18 atoms): 28 s on 16 vCPUs (AMD EPYC).", "HSE06 band edges of BiPO₄ over the zone, without and with spin–orbit coupling, each started from r²SCAN, in our DFT code (18 atoms): 442 s on 16 vCPUs (Intel Xeon).", "HSE06 band edges of Sr₂NBr, at listed points and over the zone, in our DFT code (4 atoms): 14 s on 16 vCPUs (AMD EPYC)."]}